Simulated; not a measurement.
{"material": "P6₃/mmc SrIn₂P₂(0001) on I-42d AgInSe₂(110)", "family": "junctions of semiconductors and insulators", "design": {"substrate": "AgInSe2", "film": "SrIn2P2", "fit": 1}, "method": "One abrupt interface between two stoichiometric slabs in vacuum, at 0 K, with the film strained to the substrate. Indices are on the axes of each space group's standard setting. Each crystal was relaxed beforehand in r²SCAN+rVV10 in VASP. The learned potential PET-MAD ranked its faces and endings, and with D3 chose the arrangement, and but for magnetic metals and some other magnets set the film's thinning and inner displacements and each slab's far face, which DFT holds as they are. r²SCAN+rVV10 in our DFT code (PAW, 480 eV, dipole correction) relaxed up to 6 Å on each side of the interface, and the same atoms of each slab alone, for up to three pairs of endings. The values are those of the pair with the highest work of separation less the cost of its two cuts, which is the potential's less what the bare slabs gain in DFT. Band edges are those of the unstrained bulk crystals in HSE06, plus any spin–orbit shift from r²SCAN in VASP, lined up by the atoms' potentials in each slab's middle, and followed to the interface along any field there.", "check_against_measurements": {"summary": "The valence offsets were compared with published measurements on 103 pairs, whatever face was measured, and the conduction offsets on 40, many of them derived from measured gaps. They were 0.91 and 0.93 eV off (root mean square). Half of the valence offsets were within 0.38 eV, but 19 missed by over 1 eV, and the worst by 3.9 eV. Sorted afterwards, those with a face that is said to be made neutral by a partly filled plane, or with a warning of a field, did no better than predicting no change, and those with a gap of over 6 eV were about 1.2 eV off. The work and the dipole are unchecked. About a fifth of the library was added after this comparison: most of its magnets, ordered alloys and semimetals, every crystal of over 24 atoms, and those with Pr, Nd or a noble gas.", "properties": {"valence offset": {"bar": "missed, with a mean error in a change of 0.92 eV, against a bar of 0.35 and 1.76 for predicting no change", "least_change_taken_as_resolved": "0.95 eV"}, "conduction offset": {"bar": "missed, with a mean error in a change of 0.70 eV, against a bar of 0.35 and 1.42 for predicting no change", "least_change_taken_as_resolved": "0.95 eV"}}}, "known_limit": "Our DFT code often warns that a k-mesh, which is shifted off Γ, lacks the crystal's symmetry. For 107 bulk crystals with that warning, the HSE06 gaps were within 0.1 eV of VASP's. Its effect on the slabs is untested.", "warnings": ["Nothing tests how far the two crystals would react in time, or whether this interface could be grown. Other faces, endings or oxygen contents can give very different values."], "caution": "Some of these results are doubtful; see the notes after them.", "substrate": {"formula": "AgInSe2", "space_group": "I-42d", "lattice_lengths_A": [6.128, 6.128, 11.779], "face": "(110)", "cells_in_the_ending": 1, "outer_planes_before_relaxing": "AgInSe₂, AgInSe₂ at 2.2 Å", "on_the_relaxed_bare_face": "each element's outermost atom lies at a depth of 0.0 Å for Se, 1.1 Å for In and 1.2 Å for Ag", "hse06_gap_eV": 0.88, "r2scan_rvv10_gap_without_spin_orbit_coupling_eV": 0.36, "spin_orbit_coupling_included": true, "bare_ionisation_energy_eV": 5.91, "bare_electron_affinity_eV": 5.03}, "film": {"formula": "SrIn2P2", "space_group": "P6_3/mmc", "lattice_lengths_A": [4.108, 4.108, 17.88], "face": "(0001)", "cells_in_the_ending": 1, "outer_planes_before_relaxing": "In, P at 1.1 Å", "on_the_relaxed_bare_face": "each element's outermost atom lies at a depth of 0.0 Å for In, 1.6 Å for P and 3.7 Å for Sr", "note": "The lattice lengths are the unstrained crystal's, and the bare levels the strained film's.", "hse06_gap_eV": 1.0, "r2scan_rvv10_gap_without_spin_orbit_coupling_eV": 0.78, "spin_orbit_coupling_included": true, "bare_ionisation_energy_eV": 4.54, "bare_electron_affinity_eV": 3.54}, "fit": "7 cells of SrIn₂P₂(0001) on 2 of AgInSe₂(110), with [1-100] along [1-11], in 102.1 Å² and 193 atoms; the film is strained by +3.7% and −3.8% in the plane and +0.1% along its normal", "values": {"valence_offset_eV": 0.63, "conduction_offset_eV": 0.75, "work_of_separation_J_per_m2": 1.12, "shortest_distance_across_A": 2.59, "interface_dipole_eV": -0.74, "alignment": "staggered (type II), with the lower conduction edge in AgInSe₂ and the higher valence edge in SrIn₂P₂"}, "standard_errors": {"valence_offset_eV": 0.2, "conduction_offset_eV": 0.2, "interface_dipole_eV": 0.2}, "definitions": {"valence_offset_eV": "The film's valence edge less the substrate's.", "conduction_offset_eV": "The film's conduction edge less the substrate's.", "work_of_separation_J_per_m2": "The energy to part the interface into two relaxed slabs, with the film still strained.", "shortest_distance_across_A": "The shortest distance between an atom of the substrate and one of the film.", "interface_dipole_eV": "How far joining raises the film's levels against the substrate's, from where a common vacuum level puts them.", "standard_errors": "Rough allowances for tied endings, a field in a slab, charge in r²SCAN's bands or a semimetal's gap on the k-mesh. They aren't statistical, and leave out the method's own error."}, "search": ["the learned potential PET-MAD, with D3's dispersion, relaxed 32 placings, and has a work of separation of 1.14 J/m² for this one", "AgInSe₂ ends, before relaxing and in one cell of its face, in AgInSe₂, AgInSe₂ at 2.2 Å", "SrIn₂P₂ ends, before relaxing and in one cell of its face, in In, P at 1.1 Å"], "other_endings": [], "bonding": "shortest distance across 2.59 Å (In–Se, the film's atom first); contacts within 1.17 times their covalent radii and 0.7 Å of both atoms' shortest: In–Se 3.9 per nm² at 2.59–2.73 Å, In–Ag 1.0 per nm² at 2.68 Å, In–In 2.0 per nm² at 2.80–2.82 Å", "structure": {"cell_A": [[7.312, 0.0, 0.0], [2.96, 13.962, 0.0], [0.0, 0.0, 64.0]], "symbols": "Se Ag In Se Se Ag In Se Se Ag In Se Se Ag In Se Se Ag In Se Se Ag In Se Se Ag In Se Se Ag In Se Se Ag In Se Se Ag In Se Se Ag In Se Se Ag In Se Se Ag In Se Se Ag In Se Se Ag In Se Se Ag In Se Se Ag In Se Se Ag In Se Se Ag In Se Se Ag In Se Se Ag In Se Se Ag In Se In P Sr P In In P Sr P In In P Sr P In In P Sr P In In P Sr P In In P Sr P In In P Sr P In In P Sr P In In P Sr P In In P Sr P In In P Sr P In In P Sr P In In P Sr P In In P Sr P In In P Sr P In In P Sr P In In P Sr P In In P Sr P In In P Sr P In In P Sr P In In P Sr P In", "substrate_atoms": 88, "positions_from_the_learned_potential_A": [[2.7, 6.18, 7.63], [2.33, 3.94, 8.8], [6.84, 0.23, 8.76], [7.33, 2.69, 8.18], [6.46, 6.19, 10.3], [6.96, 13.77, 10.01], [6.21, 3.61, 10.31], [3.83, 2.53, 10.39], [7.41, 2.65, 12.43], [7.29, 0.0, 12.46], [2.56, 3.46, 12.46], [2.64, 6.07, 12.45], [3.74, 2.6, 14.6], [6.22, 3.49, 14.62], [3.66, 0.0, 14.62], [6.34, 6.13, 14.64], [2.68, 6.13, 16.76], [2.57, 3.49, 16.79], [7.31, 0.0, 16.79], [7.4, 2.6, 16.81], [6.31, 6.09, 18.93], [3.66, 0.0, 18.95], [6.22, 3.49, 18.95], [3.77, 2.64, 18.98], [7.42, 2.64, 21.1], [7.31, 0.0, 21.12], [2.57, 3.49, 21.12], [2.65, 6.09, 21.14], [3.74, 2.6, 23.26], [6.22, 3.49, 23.29], [3.66, 0.0, 23.29], [6.34, 6.13, 23.31], [2.62, 6.12, 25.47], [2.17, 3.57, 25.1], [10.26, 13.93, 25.43], [7.14, 2.56, 25.59], [6.2, 6.04, 27.55], [6.9, 13.9, 27.72], [5.67, 3.49, 27.54], [3.3, 2.47, 27.34], [6.64, 2.58, 29.81], [6.64, 0.05, 29.08], [2.16, 2.6, 29.68], [2.14, 5.27, 29.9], [7.83, 13.17, 7.63], [7.46, 10.92, 8.8], [4.67, 7.22, 8.76], [5.16, 9.67, 8.18], [4.28, 13.17, 10.3], [1.83, 6.79, 10.01], [4.03, 10.59, 10.31], [8.97, 9.51, 10.39], [5.23, 9.63, 12.43], [5.12, 6.99, 12.46], [7.7, 10.44, 12.46], [7.78, 13.05, 12.45], [8.88, 9.58, 14.6], [4.05, 10.47, 14.62], [8.79, 6.98, 14.62], [4.16, 13.11, 14.64], [7.82, 13.11, 16.76], [7.7, 10.47, 16.79], [5.14, 6.98, 16.79], [5.22, 9.58, 16.81], [4.13, 13.07, 18.93], [8.79, 6.98, 18.95], [4.05, 10.47, 18.95], [8.9, 9.62, 18.98], [5.25, 9.62, 21.1], [5.14, 6.98, 21.12], [7.7, 10.47, 21.12], [7.79, 13.07, 21.14], [8.88, 9.58, 23.26], [4.05, 10.47, 23.29], [8.79, 6.98, 23.29], [4.16, 13.11, 23.31], [7.83, 13.01, 25.42], [7.71, 10.4, 25.46], [5.07, 7.0, 25.39], [5.23, 9.59, 25.49], [4.21, 13.13, 27.61], [1.51, 6.8, 27.81], [4.1, 10.53, 27.63], [9.05, 9.42, 27.51], [5.32, 9.67, 29.8], [4.52, 6.2, 29.48], [8.03, 9.97, 29.8], [7.59, 12.63, 29.95], [7.51, 10.82, 56.37], [8.87, 8.87, 55.16], [6.47, 8.91, 53.23], [7.62, 10.93, 51.25], [8.96, 8.96, 50.12], [8.96, 8.97, 47.34], [7.61, 10.93, 46.2], [6.48, 8.92, 44.25], [8.9, 8.91, 42.3], [7.55, 10.87, 41.16], [7.55, 10.87, 38.38], [8.9, 8.9, 37.25], [6.46, 8.91, 35.31], [7.57, 10.95, 33.42], [8.99, 8.98, 32.22], [3.75, 12.81, 56.37], [5.12, 10.87, 55.16], [2.71, 10.9, 53.23], [3.86, 12.92, 51.25], [5.21, 10.96, 50.12], [5.21, 10.96, 47.34], [3.86, 12.93, 46.2], [2.72, 10.92, 44.25], [5.14, 10.9, 42.3], [3.8, 12.87, 41.16], [3.8, 12.86, 38.38], [5.15, 10.9, 37.25], [2.73, 10.92, 35.29], [3.91, 12.97, 32.97], [5.22, 10.85, 32.2], [7.9, 2.84, 56.37], [1.96, 0.89, 55.16], [6.86, 0.93, 53.23], [0.7, 2.95, 51.25], [2.05, 0.99, 50.12], [2.05, 0.99, 47.34], [0.7, 2.95, 46.2], [6.88, 0.95, 44.25], [1.99, 0.93, 42.3], [0.64, 2.89, 41.16], [0.64, 2.89, 38.38], [1.99, 0.93, 37.25], [6.9, 0.95, 35.32], [0.77, 2.97, 33.39], [2.17, 1.12, 32.05], [4.35, 0.85, 56.37], [8.67, 12.86, 55.16], [6.27, 12.9, 53.23], [4.46, 0.96, 51.25], [8.76, 12.95, 50.12], [8.76, 12.96, 47.34], [4.45, 0.96, 46.2], [6.28, 12.91, 44.25], [8.7, 12.9, 42.3], [4.39, 0.9, 41.16], [4.39, 0.9, 38.38], [8.7, 12.89, 37.25], [6.28, 12.93, 35.32], [4.5, 1.01, 33.29], [8.7, 12.96, 32.27], [7.71, 6.83, 56.37], [1.76, 4.88, 55.16], [6.67, 4.92, 53.23], [7.81, 6.94, 51.25], [1.85, 4.98, 50.12], [1.85, 4.98, 47.34], [7.81, 6.94, 46.2], [6.68, 4.93, 44.25], [1.79, 4.92, 42.3], [7.75, 6.88, 41.16], [7.75, 6.88, 38.38], [1.79, 4.92, 37.25], [6.71, 4.97, 35.34], [7.83, 7.0, 33.4], [1.94, 5.09, 32.48], [4.15, 4.84, 56.37], [5.51, 2.89, 55.16], [3.11, 2.92, 53.23], [4.26, 4.95, 51.25], [5.6, 2.98, 50.12], [5.6, 2.98, 47.34], [4.25, 4.95, 46.2], [3.12, 2.94, 44.25], [5.54, 2.92, 42.3], [4.19, 4.89, 41.16], [4.19, 4.89, 38.38], [5.54, 2.92, 37.25], [3.14, 2.94, 35.36], [4.35, 4.94, 33.43], [5.72, 3.05, 32.3], [3.95, 8.82, 56.37], [5.31, 6.88, 55.16], [2.91, 6.91, 53.23], [4.06, 8.94, 51.25], [5.41, 6.97, 50.12], [5.4, 6.97, 47.34], [4.06, 8.94, 46.2], [2.92, 6.93, 44.25], [5.34, 6.91, 42.3], [3.99, 8.88, 41.16], [4.0, 8.87, 38.38], [5.34, 6.91, 37.25], [2.96, 6.94, 35.33], [4.04, 8.91, 33.35], [5.49, 6.91, 31.9]], "relaxed_positions_A": [[2.7, 6.18, 7.63], [2.33, 3.94, 8.8], [6.84, 0.23, 8.76], [7.33, 2.69, 8.18], [6.46, 6.19, 10.3], [6.96, 13.77, 10.01], [6.21, 3.61, 10.31], [3.83, 2.53, 10.39], [7.41, 2.65, 12.43], [7.29, 0.0, 12.46], [2.56, 3.46, 12.46], [2.64, 6.07, 12.45], [3.74, 2.6, 14.6], [6.22, 3.49, 14.62], [3.66, 0.0, 14.62], [6.34, 6.13, 14.64], [2.68, 6.13, 16.76], [2.57, 3.49, 16.79], [7.31, 0.0, 16.79], [7.4, 2.6, 16.81], [6.31, 6.09, 18.93], [3.66, 0.0, 18.95], [6.22, 3.49, 18.95], [3.77, 2.64, 18.98], [7.42, 2.64, 21.1], [7.31, 0.0, 21.12], [2.57, 3.49, 21.12], [2.65, 6.09, 21.14], [3.74, 2.6, 23.26], [6.22, 3.49, 23.29], [3.66, 0.0, 23.29], [6.34, 6.13, 23.31], [2.63, 6.12, 25.45], [2.2, 3.56, 25.14], [10.27, 13.95, 25.45], [7.15, 2.57, 25.57], [6.21, 6.07, 27.58], [6.89, 13.87, 27.7], [5.69, 3.5, 27.54], [3.33, 2.45, 27.34], [6.64, 2.56, 29.8], [6.61, 0.04, 29.07], [2.13, 2.6, 29.67], [2.18, 5.26, 29.9], [7.83, 13.17, 7.63], [7.46, 10.92, 8.8], [4.67, 7.22, 8.76], [5.16, 9.67, 8.18], [4.28, 13.17, 10.3], [1.83, 6.79, 10.01], [4.03, 10.59, 10.31], [8.97, 9.51, 10.39], [5.23, 9.63, 12.43], [5.12, 6.99, 12.46], [7.7, 10.44, 12.46], [7.78, 13.05, 12.45], [8.88, 9.58, 14.6], [4.05, 10.47, 14.62], [8.79, 6.98, 14.62], [4.16, 13.11, 14.64], [7.82, 13.11, 16.76], [7.7, 10.47, 16.79], [5.14, 6.98, 16.79], [5.22, 9.58, 16.81], [4.13, 13.07, 18.93], [8.79, 6.98, 18.95], [4.05, 10.47, 18.95], [8.9, 9.62, 18.98], [5.25, 9.62, 21.1], [5.14, 6.98, 21.12], [7.7, 10.47, 21.12], [7.79, 13.07, 21.14], [8.88, 9.58, 23.26], [4.05, 10.47, 23.29], [8.79, 6.98, 23.29], [4.16, 13.11, 23.31], [7.85, 13.01, 25.4], [7.71, 10.39, 25.47], [5.09, 6.99, 25.41], [5.23, 9.59, 25.49], [4.21, 13.13, 27.62], [1.54, 6.78, 27.8], [4.11, 10.52, 27.65], [9.05, 9.41, 27.51], [5.33, 9.63, 29.8], [4.54, 6.27, 29.54], [8.03, 9.98, 29.81], [7.58, 12.62, 29.95], [7.5, 10.82, 56.39], [8.87, 8.88, 55.18], [6.46, 8.91, 53.25], [7.61, 10.93, 51.27], [8.96, 8.97, 50.13], [8.96, 8.97, 47.35], [7.61, 10.94, 46.22], [6.48, 8.93, 44.27], [8.9, 8.91, 42.32], [7.55, 10.88, 41.18], [7.55, 10.87, 38.4], [8.9, 8.91, 37.27], [6.46, 8.91, 35.33], [7.57, 10.96, 33.43], [8.99, 8.98, 32.24], [3.75, 12.82, 56.39], [5.11, 10.87, 55.18], [2.71, 10.91, 53.25], [3.86, 12.93, 51.27], [5.2, 10.96, 50.13], [5.2, 10.97, 47.35], [3.85, 12.93, 46.22], [2.72, 10.92, 44.27], [5.14, 10.91, 42.32], [3.79, 12.87, 41.18], [3.79, 12.87, 38.4], [5.14, 10.9, 37.27], [2.72, 10.92, 35.31], [3.9, 12.99, 32.99], [5.21, 10.87, 32.21], [7.9, 2.85, 56.39], [1.95, 0.9, 55.18], [6.86, 0.93, 53.25], [0.7, 2.96, 51.27], [2.05, 0.99, 50.13], [2.04, 0.99, 47.35], [0.7, 2.96, 46.22], [6.87, 0.95, 44.27], [1.98, 0.93, 42.32], [0.63, 2.9, 41.18], [0.63, 2.9, 38.4], [1.98, 0.93, 37.27], [6.9, 0.97, 35.34], [0.76, 2.98, 33.41], [2.18, 1.13, 32.08], [4.34, 0.85, 56.39], [8.67, 12.87, 55.18], [6.27, 12.9, 53.25], [4.45, 0.96, 51.27], [8.76, 12.96, 50.13], [8.76, 12.96, 47.35], [4.45, 0.96, 46.22], [6.28, 12.92, 44.27], [8.7, 12.9, 42.32], [4.39, 0.9, 41.18], [4.39, 0.9, 38.4], [8.7, 12.9, 37.27], [6.28, 12.94, 35.34], [4.5, 1.01, 33.35], [8.69, 12.98, 32.29], [7.7, 6.83, 56.39], [1.76, 4.89, 55.18], [6.66, 4.92, 53.25], [7.81, 6.94, 51.27], [1.85, 4.98, 50.13], [1.85, 4.98, 47.35], [7.81, 6.95, 46.22], [6.67, 4.94, 44.27], [1.78, 4.92, 42.32], [7.75, 6.89, 41.18], [7.75, 6.88, 38.4], [1.79, 4.92, 37.27], [6.7, 4.97, 35.36], [7.83, 7.01, 33.41], [1.93, 5.09, 32.47], [4.15, 4.84, 56.39], [5.51, 2.89, 55.18], [3.11, 2.93, 53.25], [4.25, 4.95, 51.27], [5.6, 2.99, 50.13], [5.6, 2.99, 47.35], [4.25, 4.95, 46.22], [3.12, 2.94, 44.27], [5.54, 2.93, 42.32], [4.19, 4.89, 41.18], [4.19, 4.89, 38.4], [5.54, 2.93, 37.27], [3.14, 2.95, 35.38], [4.34, 4.95, 33.46], [5.69, 3.06, 32.31], [3.95, 8.83, 56.39], [5.31, 6.88, 55.18], [2.91, 6.92, 53.25], [4.06, 8.94, 51.27], [5.4, 6.97, 50.13], [5.4, 6.98, 47.35], [4.05, 8.94, 46.22], [2.92, 6.93, 44.27], [5.34, 6.92, 42.32], [3.99, 8.88, 41.18], [3.99, 8.88, 38.4], [5.34, 6.91, 37.27], [2.96, 6.95, 35.35], [4.04, 8.92, 33.37], [5.49, 6.92, 31.96]], "largest_force_eV_per_A": 0.06}, "notes_on_the_results": {"warnings": ["The slab of SrIn₂P₂ carries a field, by which its levels are put 0.49 eV lower at the interface than in its middle. The values are less sure for that.", "Alone, the slab of SrIn₂P₂ has states deep in its gap, as a face that isn't fully reconstructed does. Its bare levels, the dipole and the work may therefore be far from a real surface's, and so may the line-up where the crystals hardly bond.", "In r²SCAN's narrower gaps the two crystals' bands overlap, so charge that passes between them may make the offsets too small."]}, "run_times": ["structure search with the learned potential PET-MAD and D3 (193 atoms): 214 s on 16 vCPUs (Intel Xeon).", "r²SCAN+rVV10 potentials and edges of a bulk crystal in our DFT code, 2 runs (8 to 10 atoms): 7 s each on 16 vCPUs (AMD EPYC, Intel Xeon).", "HSE06 band edges of a bulk crystal in our DFT code, 2 runs (8 to 10 atoms): 7 to 14 s each on 16 vCPUs (AMD EPYC).", "r²SCAN+rVV10 relaxation of a slab in our DFT code, 3 runs (88 to 193 atoms): 99 to 1,052 s each on 16 vCPUs (AMD EPYC, Intel Xeon).", "r²SCAN+rVV10 single point of a slab in our DFT code (193 atoms): 294 s on 60 vCPUs (Intel Xeon).", "r²SCAN+rVV10 single point of a slab in our DFT code, 2 runs (88 to 105 atoms): 114 to 115 s each on 16 vCPUs (Intel Xeon)."]}